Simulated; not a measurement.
{"formula": "Y3MgAlS7", "space_group": "P6_3", "property": "band gap", "method": {"name": "HSE06, without phonons or spin–orbit coupling, but for the values that name the coupling", "program": "dft", "known_error": "In our tests on 150 semiconductors to which it gave 1 to 4 eV, HSE06 missed the measured gap by 0.3 eV on average, and was up to about 1 eV too narrow in ionic ones."}, "notes": ["HSE06's band edges were sought on its k-mesh, at points where the ground state's bands lie at or near their edges, and where its own levels pointed to a narrower gap. So a place that symmetry doesn't fix is usually taken from those bands, and is only rough.", "Coordinates of k are in the reciprocal axes of the conventional cell."], "structure": {"cell": {"a": 9.7, "c": 6.163}, "sites": [["Y", "6c", 0.1521, 0.3811, 0], ["Mg", "2a", 0, 0, 0.3305], ["Al", "2b", "1/3", "2/3", 0.4237], ["S", "2b", "1/3", "2/3", 0.7867], ["S", "6c", 0.0937, 0.5734, 0.2677], ["S", "6c", 0.1054, 0.2428, 0.5907]], "relaxed_in": "r²SCAN", "starting_structure": "a guess, made by putting other elements into another crystal's structure, and relaxing or resizing it with learned potentials"}, "values": {"band_gap_eV": 3.52, "gap_type": "indirect", "valence_top_at": "Γ", "conduction_bottom_at": "near k = (0.3, 0.35, 0.41)", "least_direct_gap_eV": 3.84, "least_direct_gap_at": "near k = (0, 0, 0.25)", "band_gap_with_spin_orbit_eV": 3.48}, "ground_state": {"method": "r²SCAN", "program": "dft", "energy_above_hull_meV_per_atom": 18, "band_gap_eV": 2.94, "magnetic_order": "none"}, "notes_on_the_results": {"notes": ["The gap with spin–orbit coupling is HSE06's, less the 0.04 eV that the coupling takes from the gap in r²SCAN on this structure."]}, "run_times": {"this_property": ["HSE06 single point with band energies (24 atoms, 36 k-points, bands at 4 k-points): 85 s on 16 vCPUs (AMD EPYC).", "r²SCAN+SOC single point with band energies (24 atoms, 36 k-points, with a search for the band edges over many further k-points): 77 s on 16 vCPUs (AMD EPYC).", "Together these used 43 vCPU-minutes.", "Of these, the runs added for a study of the band edges with spin–orbit coupling (methods run: r²SCAN+SOC) used 21 vCPU-minutes.", "A calculation may also rest on runs that weren't added for it."]}}